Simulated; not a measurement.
{"formula": "Pt6SnTe2", "space_group": "I4mm", "property": "electric field gradients and quadrupole couplings", "method": {"name": "r²SCAN", "program": "dft", "known_error": "These runs use's own PAW data, which differ from the ground state's."}, "notes": ["The gradients are for atoms at rest. Vzz is the tensor's principal value of largest size. A site's number counts its element's sites in the structure's order.", "Spin–orbit coupling is left out, which can move the gradients at and beside Pt, Sn and Te. In our tests it moved some heavy elements' by next to nothing, and Bi's in Bi₂Se₃ by over half."], "caution": "Some of these results are doubtful; see the notes after them.", "structure": {"cell": {"a": 4.072, "c": 20.765}, "sites": [["Pt", "2a", 0, 0, 0], ["Pt", "2a", 0, 0, 0.2974], ["Pt", "4b", 0, 0.5, 0.0952], ["Pt", "4b", 0, 0.5, 0.403], ["Sn", "2a", 0, 0, 0.4964], ["Te", "2a", 0, 0, 0.1758], ["Te", "2a", 0, 0, 0.8126]], "relaxed_in": "r²SCAN", "starting_structure": "a guess, made by putting other elements into another crystal's structure, and relaxing or resizing it with learned potentials"}, "values": {"sites": {"Pt1": {"Vzz_1e21_V_per_m2": -13.9, "asymmetry": 0.0, "Vzz_axis": "along c"}, "Pt2": {"Vzz_1e21_V_per_m2": -11.8, "asymmetry": 0.0, "Vzz_axis": "along c (towards a neighbouring Te)"}, "Pt3": {"Vzz_1e21_V_per_m2": 6.04, "asymmetry": 0.42, "Vzz_axis": "along c"}, "Pt4": {"Vzz_1e21_V_per_m2": 8.55, "asymmetry": 0.05, "Vzz_axis": "along c"}, "Sn": {"Vzz_1e21_V_per_m2": -1.36, "asymmetry": 0.0}, "Te1": {"Vzz_1e21_V_per_m2": 1.07, "asymmetry": 0.0}, "Te2": {"Vzz_1e21_V_per_m2": -6.36, "asymmetry": 0.0}}}, "ground_state": {"method": "r²SCAN", "program": "dft", "energy_above_hull_meV_per_atom": 116, "magnetic_order": "none"}, "notes_on_the_results": {"notes": ["By Löwdin's projections in the DFT code, Pt1's d orbitals hold 9.10 electrons, and dxy + dx²−y² − (dxz + dyz)/2 − dz² is 0.00, with z along the axis of Vzz; Pt2's d orbitals hold 9.22 electrons, and dxy + dx²−y² − (dxz + dyz)/2 − dz² is +0.04, with z along the axis of Vzz; Pt4's d orbitals hold 9.11 electrons, and dxy + dx²−y² − (dxz + dyz)/2 − dz² is +0.03, with z along the axis of Vzz. These counts move charge from anions to cations, so they compare only between sites with like neighbours, and to about 0.03 electron. A positive imbalance makes Vzz more positive, but uneven p orbitals, which aren't counted, often outweigh it.", "The gradient at Pt1, Pt2, Pt3 and Pt4 is what is left of large parts that cancel.", "At Sn, Te1 and Te2, a coarser mesh of k-points may change the gradient by up to a quarter, or by 0.04 × 10²¹ V/m² where it is small.", "We haven't compared a gradient at Pt1, Pt2, Pt3 and Pt4 with measurement, so the known error doesn't cover it."]}, "run_times": {"this_property": ["r²SCAN single point with electric field gradients (9 atoms, 2,304 k-points): 85 s on 4 vCPUs (Intel Xeon).", "r²SCAN single point with electric field gradients on a coarser k-mesh as a check (9 atoms, 1,024 k-points): 1.9 min on 4 vCPUs (Intel Xeon).", "r²SCAN single point (9 atoms, 576 k-points): 28 s on 4 vCPUs (AMD EPYC).", "Together these used 15 vCPU-minutes."]}}